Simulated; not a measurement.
{"series": "Selective deposition: each precursor on a layer of Si(nPr)Cl₃ [trichloro(propyl)silane] on amorphous HfO₂ with 6.7 OH per nm²", "what_changes": "the precursor", "about": "These values are gathered from the members' own records, and the series may have further members that aren't given here. A pair of members is compared in the methods that have both. The methods disagree on it if two put it in opposite orders, each by more than any stated margin, and it's otherwise too close to tell if one is within that margin. Signs are counted likewise. A percentage is null where the mean size is within the margin. Agreement between methods doesn't show that they're right.", "quantities": [{"quantity": "the whole precursor's adsorption energy on the full layer, in eV", "methods_and_checks": ["Plane-wave PAW DFT on slabs in the DFT code. Learned potentials proposed the structures, r²SCAN+rVV10 converged them, and any other method is a single point on those. Energies have no zero-point terms. Each member has the fastest of its searched reactions, by transition-state theory at 250 °C and 10 Pa, so the sort can change along the series. A product can fall back until its by-product leaves, or until a further step uses it up, which is assumed to take a second. An H atom that splits off an arriving molecule on a metal is assumed not to return. The layer is one packing in a small periodic cell, on an ideal slab, and a missing molecule repeats in every cell. A real layer has a range of gaps, and boundaries and dirt, and can spread aside to make room. A co-reactant can also change it, as by hydrolysing a silane's remaining ligands. So these numbers don't say whether a real film grows. No barrier in a layer has been checked against a measurement. Forty cases on layers were searched again, from another seed and with twice the effort. In r²SCAN+rVV10, 76 bound states moved by 0.06 eV on average (5% of the binding), and three were lower by 0.2 to 0.9 eV. 126 reactions' tops moved by 0.15 eV (13% of their mean distance from the gas's level): 12 were lower by 0.2 to 1.3 eV, and 14 higher by 0.2 to 1.0. So the fastest rate at 250 °C moved over a hundredfold on 17 of 75 faces. Both searches share their potentials and their rules for sites, and can miss the same path. These are calculated steps on ideal slabs, and no forecast of whether or where a film grows, even where the methods agree. A rule that we built on such steps called 22 of 50 published cases of selective deposition rightly (44%), where always saying “no selectivity” gets 25."], "members": [{"member": "HfCl₄ [hafnium tetrachloride]", "r²SCAN+rVV10": -0.94, "rev-vdW-DF2": -0.79, "optB88-vdW": -1.12, "HSE06-D3(BJ)": -1.2, "ωB97M-V": -1.06}]}, {"quantity": "the energy of the fastest reaction's top on the full layer, from the reactants, in eV", "methods_and_checks": ["Plane-wave PAW DFT on slabs in the DFT code. Learned potentials proposed the structures, r²SCAN+rVV10 converged them, and any other method is a single point on those. Energies have no zero-point terms. Each member has the fastest of its searched reactions, by transition-state theory at 250 °C and 10 Pa, so the sort can change along the series. A product can fall back until its by-product leaves, or until a further step uses it up, which is assumed to take a second. An H atom that splits off an arriving molecule on a metal is assumed not to return. The layer is one packing in a small periodic cell, on an ideal slab, and a missing molecule repeats in every cell. A real layer has a range of gaps, and boundaries and dirt, and can spread aside to make room. A co-reactant can also change it, as by hydrolysing a silane's remaining ligands. So these numbers don't say whether a real film grows. No barrier in a layer has been checked against a measurement. Forty cases on layers were searched again, from another seed and with twice the effort. In r²SCAN+rVV10, 76 bound states moved by 0.06 eV on average (5% of the binding), and three were lower by 0.2 to 0.9 eV. 126 reactions' tops moved by 0.15 eV (13% of their mean distance from the gas's level): 12 were lower by 0.2 to 1.3 eV, and 14 higher by 0.2 to 1.0. So the fastest rate at 250 °C moved over a hundredfold on 17 of 75 faces. Both searches share their potentials and their rules for sites, and can miss the same path. These are calculated steps on ideal slabs, and no forecast of whether or where a film grows, even where the methods agree. A rule that we built on such steps called 22 of 50 published cases of selective deposition rightly (44%), where always saying “no selectivity” gets 25."], "members": [{"member": "HfCl₄ [hafnium tetrachloride]", "note": "O–H* + HfCl₄ → O–HfCl₃* + HCl. Its top is a constrained structure, and no saddle. The path was still rising at its top, so the true one may be higher, unless that rise was only the springs' strain. Somewhere on its path other bonds changed too, or an inhibitor was pushed up.", "r²SCAN+rVV10": 0.15, "rev-vdW-DF2": 0.23, "optB88-vdW": -0.05, "HSE06-D3(BJ)": -0.04, "ωB97M-V": 0.14}]}, {"quantity": "the whole precursor's adsorption energy on the layer with one molecule missing, in eV", "methods_and_checks": ["Plane-wave PAW DFT on slabs in the DFT code. Learned potentials proposed the structures, r²SCAN+rVV10 converged them, and any other method is a single point on those. Energies have no zero-point terms. Each member has the fastest of its searched reactions, by transition-state theory at 250 °C and 10 Pa, so the sort can change along the series. A product can fall back until its by-product leaves, or until a further step uses it up, which is assumed to take a second. An H atom that splits off an arriving molecule on a metal is assumed not to return. The layer is one packing in a small periodic cell, on an ideal slab, and a missing molecule repeats in every cell. A real layer has a range of gaps, and boundaries and dirt, and can spread aside to make room. A co-reactant can also change it, as by hydrolysing a silane's remaining ligands. So these numbers don't say whether a real film grows. No barrier in a layer has been checked against a measurement. Forty cases on layers were searched again, from another seed and with twice the effort. In r²SCAN+rVV10, 76 bound states moved by 0.06 eV on average (5% of the binding), and three were lower by 0.2 to 0.9 eV. 126 reactions' tops moved by 0.15 eV (13% of their mean distance from the gas's level): 12 were lower by 0.2 to 1.3 eV, and 14 higher by 0.2 to 1.0. So the fastest rate at 250 °C moved over a hundredfold on 17 of 75 faces. Both searches share their potentials and their rules for sites, and can miss the same path. These are calculated steps on ideal slabs, and no forecast of whether or where a film grows, even where the methods agree. A rule that we built on such steps called 22 of 50 published cases of selective deposition rightly (44%), where always saying “no selectivity” gets 25."], "members": [{"member": "HfCl₄ [hafnium tetrachloride]", "r²SCAN+rVV10": -1.88, "rev-vdW-DF2": -1.49, "optB88-vdW": -1.8, "HSE06-D3(BJ)": -2.14, "ωB97M-V": -2.16}]}, {"quantity": "the energy of the fastest reaction's top on the layer with one molecule missing, from the reactants, in eV", "methods_and_checks": ["Plane-wave PAW DFT on slabs in the DFT code. Learned potentials proposed the structures, r²SCAN+rVV10 converged them, and any other method is a single point on those. Energies have no zero-point terms. Each member has the fastest of its searched reactions, by transition-state theory at 250 °C and 10 Pa, so the sort can change along the series. A product can fall back until its by-product leaves, or until a further step uses it up, which is assumed to take a second. An H atom that splits off an arriving molecule on a metal is assumed not to return. The layer is one packing in a small periodic cell, on an ideal slab, and a missing molecule repeats in every cell. A real layer has a range of gaps, and boundaries and dirt, and can spread aside to make room. A co-reactant can also change it, as by hydrolysing a silane's remaining ligands. So these numbers don't say whether a real film grows. No barrier in a layer has been checked against a measurement. Forty cases on layers were searched again, from another seed and with twice the effort. In r²SCAN+rVV10, 76 bound states moved by 0.06 eV on average (5% of the binding), and three were lower by 0.2 to 0.9 eV. 126 reactions' tops moved by 0.15 eV (13% of their mean distance from the gas's level): 12 were lower by 0.2 to 1.3 eV, and 14 higher by 0.2 to 1.0. So the fastest rate at 250 °C moved over a hundredfold on 17 of 75 faces. Both searches share their potentials and their rules for sites, and can miss the same path. These are calculated steps on ideal slabs, and no forecast of whether or where a film grows, even where the methods agree. A rule that we built on such steps called 22 of 50 published cases of selective deposition rightly (44%), where always saying “no selectivity” gets 25."], "members": [{"member": "HfCl₄ [hafnium tetrachloride]", "note": "O–H* + HfCl₄ → O–HfCl₃* + HCl. Somewhere on its path other bonds changed too, or an inhibitor was pushed up.", "r²SCAN+rVV10": -0.94, "rev-vdW-DF2": -0.62, "optB88-vdW": -0.92, "HSE06-D3(BJ)": -1.15, "ωB97M-V": -1.09}]}]}